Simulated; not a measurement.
{"series": "Local modes of S_C–N_i in 4H-SiC, by charge", "what_changes": "the charge", "about": "These values are gathered from the members' own records, and the series may have further members that aren't given here. A pair of members is compared in the methods that have both. The methods disagree on it if two put it in opposite orders, each by more than any stated margin, and it's otherwise too close to tell if one is within that margin. Signs are counted likewise. A percentage is null where the mean size is within the margin. Agreement between methods doesn't show that they're right.", "quantities": [{"quantity": "the harmonic wavenumber of the highest local vibrational mode of the defect's light atoms and their neighbours, in cm⁻¹", "methods_and_checks": ["Plane-wave PAW DFT in VASP, by finite displacements, in cells of 64 to 224 sites. Each method relaxes the defect itself, on one fixed lattice. A mode counts as local only outside the host's phonon bands, so a defect with none may still vibrate faster than one whose mode lies in a gap between them. Another method's value is for the mode that is highest in r²SCAN, though it may not be that method's own highest. It's r²SCAN's value times their ratio, which may be from a smaller cell or fewer k-points. A small v is a vacancy. For modes of heavier atoms, r²SCAN passed a check against 45 measured lines in semiconductors, with none in an oxide. It found no mode for one. Its harmonic values of the rest were 2.0% off on average and 9% at worst, and its changes between defects in one host were 8% off, with the right sign in 269 of the 270 that were over 3%. HSE06 was about 2% off, and PBEsol and RPBE 3 to 4% too low."], "members": [{"member": "-1", "note": "In r²SCAN it lies 8% above the host's phonon bands. The light atom with the largest share is N (54%), which is nearest to Si at 1.75 Å and Si at 1.75 Å. With a lower form at another charge, this charge is never the lowest in HSE06, at any Fermi level in the gap.", "r²SCAN": 1033.0, "HSE06": 1042.0, "PBEsol": 1005.0, "RPBE": 1011.0}, {"member": "+1", "note": "In r²SCAN it lies 45% above the host's phonon bands. The light atom with the largest share is N (65%), which is nearest to C at 1.41 Å and Si at 1.63 Å. The two parts aren't bonded to each other, but lie on opposite sides of one Si.", "r²SCAN": 1389.0, "HSE06": 1422.0, "PBEsol": 1376.0, "RPBE": 1366.0}], "agreement": {"margin": 10.0, "all methods": {"on_each_member's_sign": {"agree": 2, "disagree": 0}, "on_each_pair's_order": {"agree": 1, "disagree": 0}}, "HSE06 against r²SCAN": {"on_each_member's_sign": {"agree": 2, "disagree": 0}, "on_each_pair's_order": {"agree": 1, "disagree": 0}, "mean_difference": 21.0, "mean_absolute_difference_as_percent_of_the_mean_size": 1.7, "mean_absolute_difference_in_changes_between_members_as_percent_of_their_mean_size": 6.7}, "PBEsol against r²SCAN": {"on_each_member's_sign": {"agree": 2, "disagree": 0}, "on_each_pair's_order": {"agree": 1, "disagree": 0}, "mean_difference": -20.5, "mean_absolute_difference_as_percent_of_the_mean_size": 1.7, "mean_absolute_difference_in_changes_between_members_as_percent_of_their_mean_size": 4.2}, "RPBE against r²SCAN": {"on_each_member's_sign": {"agree": 2, "disagree": 0}, "on_each_pair's_order": {"agree": 1, "disagree": 0}, "mean_difference": -22.5, "mean_absolute_difference_as_percent_of_the_mean_size": 1.9, "mean_absolute_difference_in_changes_between_members_as_percent_of_their_mean_size": 0.3}}}]}